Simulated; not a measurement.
{"series": "Reactions with AlH(CH3)2 in the gas: exchange of ligands, by its Al–H, at a precursor's Cl", "what_changes": "the precursor, which may be a fragment of one or the product of its earlier exchanges, and may never have been made", "about": "These values are gathered from the members' own records, and the series may have further members that aren't given here. A pair of members is compared in the methods that have both. The methods disagree on it if two put it in opposite orders, each by more than any stated margin, and it's otherwise too close to tell if one is within that margin. Signs are counted likewise. A percentage is null where the mean size is within the margin. Agreement between methods doesn't show that they're right.", "quantities": [{"quantity": "the reaction's enthalpy at 298 K, in kJ/mol", "methods_and_checks": ["Single points in def2-TZVPD in PySCF, on ωB97X-D3(BJ) structures (or in a few cases ωB97X-V's) that the learned potential OrbMol-v2 proposed, with harmonic thermal terms. Each is one reaction of free molecules in the gas, which was listed by rule, and the pair may react faster in another way. Against measurements on small molecules, ωB97M-V missed three of our five marks. Its reaction enthalpies are off by 7 kJ/mol on average (8%) in 27 cases with no transition metal, which passed, and by 20 (24%) in 14 with one, which missed. Its 16 rates of abstraction are off threefold on average, which passed. Its 12 other rates are off twentyfold, and their changes between like cases by 106%, which missed. The worst are its only two of transition metals: Ti(NMe2)4 with NH3 is ten million times too slow, for no known reason, and Fe(CO)4 with H2, which changes spin, 20,000 times too fast. Its 20 activation energies are off by 7 kJ/mol (42%), which missed. In that order CCSD(T), which lacks that Ti case, is off by 6%, 16%, elevenfold, eightfold and 21%. Four more cases have no calculated rate. Nearly all the rates are of silanes and germanes, and none is of Mo, W, Ru, Rh or Ir, nor of an exchange between centres, a silylation, an addition to an oxo or a transfer of O."], "members": [{"member": "AlCl3 + AlH(CH3)2 → AlHCl2 + Al(CH3)2Cl", "note": "Its own record has doubts.", "ωB97M-V": -28.1, "PW6B95-D3(BJ)": -27.9, "PBE0-D3(BJ)": -27.9, "r²SCAN-D4": -26.9}, {"member": "BCl3 + AlH(CH3)2 → BHCl2 + Al(CH3)2Cl", "note": "Its own record has doubts.", "ωB97M-V": -98.9, "PW6B95-D3(BJ)": -99.3, "PBE0-D3(BJ)": -96.7, "r²SCAN-D4": -99.0}, {"member": "Co(tmeda)Cl2 + AlH(CH3)2 → CoH(tmeda)Cl + Al(CH3)2Cl (tmeda is tetramethylethylenediamine, C6H16N2) (Co(tmeda)Cl2 as a quartet) (CoH(tmeda)Cl as a quartet)", "ωB97M-V": 8.4, "PW6B95-D3(BJ)": 12.3, "PBE0-D3(BJ)": 10.1, "r²SCAN-D4": 3.7}, {"member": "CoCl2 + AlH(CH3)2 → CoHCl + Al(CH3)2Cl (CoCl2 as a quartet) (CoHCl as a quartet)", "note": "Its own record has doubts.", "ωB97M-V": -16.5, "PW6B95-D3(BJ)": -15.2, "PBE0-D3(BJ)": -18.8, "r²SCAN-D4": -8.7}, {"member": "CrO2Cl2 + AlH(CH3)2 → CrH(O)2Cl + Al(CH3)2Cl", "note": "Its own record has doubts.", "ωB97M-V": -99.0, "PW6B95-D3(BJ)": -83.0, "PBE0-D3(BJ)": -81.2, "r²SCAN-D4": -66.4}, {"member": "CuCl + AlH(CH3)2 → CuH + Al(CH3)2Cl", "note": "Its own record has doubts.", "ωB97M-V": -52.1, "PW6B95-D3(BJ)": -53.3, "PBE0-D3(BJ)": -54.6, "r²SCAN-D4": -64.9}, {"member": "GeCl4 + AlH(CH3)2 → GeHCl3 + Al(CH3)2Cl", "ωB97M-V": -113.5, "PW6B95-D3(BJ)": -113.6, "PBE0-D3(BJ)": -113.2, "r²SCAN-D4": -115.6}, {"member": "HfCl4 + AlH(CH3)2 → HfHCl3 + Al(CH3)2Cl", "ωB97M-V": 22.5, "PW6B95-D3(BJ)": 27.3, "PBE0-D3(BJ)": 27.0, "r²SCAN-D4": 28.6}, {"member": "InCl3 + AlH(CH3)2 → InHCl2 + Al(CH3)2Cl", "ωB97M-V": -86.4, "PW6B95-D3(BJ)": -83.6, "PBE0-D3(BJ)": -85.1, "r²SCAN-D4": -87.9}, {"member": "IrCl(CO)3 + AlH(CH3)2 → IrH(CO)3 + Al(CH3)2Cl", "ωB97M-V": -103.9, "PW6B95-D3(BJ)": -102.6, "PBE0-D3(BJ)": -105.1, "r²SCAN-D4": -107.3}, {"member": "IrCl3 + AlH(CH3)2 → IrHCl2 + Al(CH3)2Cl (IrCl3 as a triplet) (IrHCl2 as a triplet)", "note": "Its own record has doubts.", "ωB97M-V": -202.2, "PBE0-D3(BJ)": -193.9, "r²SCAN-D4": -192.0}, {"member": "MoCl4 + AlH(CH3)2 → MoHCl3 + Al(CH3)2Cl (MoCl4 as a triplet) (MoHCl3 as a triplet)", "ωB97M-V": -74.3, "PW6B95-D3(BJ)": -62.6, "PBE0-D3(BJ)": -65.0, "r²SCAN-D4": -62.4}, {"member": "MoCl5 + AlH(CH3)2 → MoHCl4 + Al(CH3)2Cl", "ωB97M-V": -126.6, "PW6B95-D3(BJ)": -111.7, "PBE0-D3(BJ)": -114.8, "r²SCAN-D4": -105.9}, {"member": "MoO2Cl2 + AlH(CH3)2 → MoH(O)2Cl + Al(CH3)2Cl", "note": "Its own record has doubts.", "ωB97M-V": -52.1, "PW6B95-D3(BJ)": -42.4, "PBE0-D3(BJ)": -41.6, "r²SCAN-D4": -36.1}, {"member": "MoOCl3 + AlH(CH3)2 → MoH(O)Cl2 + Al(CH3)2Cl", "ωB97M-V": -91.6, "PW6B95-D3(BJ)": -81.2, "PBE0-D3(BJ)": -82.4, "r²SCAN-D4": -77.8}, {"member": "MoOCl4 + AlH(CH3)2 → MoH(O)Cl3 + Al(CH3)2Cl", "note": "Its own record has doubts.", "ωB97M-V": -132.4, "PW6B95-D3(BJ)": -117.0, "PBE0-D3(BJ)": -119.1, "r²SCAN-D4": -107.9}, {"member": "NbCl5 + AlH(CH3)2 → NbHCl4 + Al(CH3)2Cl", "note": "Its own record has doubts.", "ωB97M-V": -78.8, "PW6B95-D3(BJ)": -67.2, "PBE0-D3(BJ)": -69.5, "r²SCAN-D4": -62.4}, {"member": "Ni(tmeda)Cl2 + AlH(CH3)2 → NiH(tmeda)Cl + Al(CH3)2Cl (tmeda is tetramethylethylenediamine, C6H16N2) (Ni(tmeda)Cl2 as a triplet) (NiH(tmeda)Cl as a triplet)", "note": "Its own record has doubts.", "ωB97M-V": -4.0, "PW6B95-D3(BJ)": -1.0, "PBE0-D3(BJ)": -2.9, "r²SCAN-D4": -8.9}, {"member": "NiCl2 + AlH(CH3)2 → NiHCl + Al(CH3)2Cl (NiCl2 as a triplet) (NiHCl as a triplet)", "note": "Its own record has doubts.", "ωB97M-V": -30.8, "PW6B95-D3(BJ)": -23.8, "PBE0-D3(BJ)": -27.0, "r²SCAN-D4": -17.3}, {"member": "PtCl2(CO)2 + AlH(CH3)2 → PtHCl(CO)2 + Al(CH3)2Cl", "ωB97M-V": -154.3, "PW6B95-D3(BJ)": -147.5, "PBE0-D3(BJ)": -147.4, "r²SCAN-D4": -145.9}, {"member": "ReCl5 + AlH(CH3)2 → ReHCl4 + Al(CH3)2Cl (ReCl5 as a triplet) (ReHCl4 as a triplet)", "note": "Its own record has doubts.", "ωB97M-V": -117.8, "PW6B95-D3(BJ)": -107.3, "PBE0-D3(BJ)": -109.5, "r²SCAN-D4": -106.5}, {"member": "RhCl(CO)2 + AlH(CH3)2 → RhH(CO)2 + Al(CH3)2Cl", "note": "Its own record has doubts.", "ωB97M-V": -92.0, "PW6B95-D3(BJ)": -88.7, "PBE0-D3(BJ)": -86.4, "r²SCAN-D4": -80.2}, {"member": "RhCl(PF3)2 + AlH(CH3)2 → RhH(PF3)2 + Al(CH3)2Cl", "note": "Its own record has doubts.", "ωB97M-V": -81.5, "PW6B95-D3(BJ)": -76.3, "PBE0-D3(BJ)": -76.5, "r²SCAN-D4": -68.7}, {"member": "RhCl3 + AlH(CH3)2 → RhHCl2 + Al(CH3)2Cl (RhHCl2 as a triplet)", "note": "Its own record has doubts.", "ωB97M-V": -195.6, "PW6B95-D3(BJ)": -188.7, "PBE0-D3(BJ)": -197.9, "r²SCAN-D4": -198.1}, {"member": "RuCl4 + AlH(CH3)2 → RuHCl3 + Al(CH3)2Cl", "note": "Its own record has doubts.", "ωB97M-V": -159.0, "PW6B95-D3(BJ)": -149.1, "PBE0-D3(BJ)": -152.2, "r²SCAN-D4": -145.9}, {"member": "ScCl3 + AlH(CH3)2 → ScHCl2 + Al(CH3)2Cl", "note": "Its own record has doubts.", "ωB97M-V": 41.9, "PW6B95-D3(BJ)": 49.5, "PBE0-D3(BJ)": 49.4, "r²SCAN-D4": 52.9}, {"member": "SiCl4 + AlH(CH3)2 → SiHCl3 + Al(CH3)2Cl", "note": "Its own record has doubts.", "ωB97M-V": -84.3, "PW6B95-D3(BJ)": -86.1, "PBE0-D3(BJ)": -85.3, "r²SCAN-D4": -87.2}, {"member": "SiHCl3 + AlH(CH3)2 → SiH2Cl2 + Al(CH3)2Cl", "note": "Its own record has doubts.", "ωB97M-V": -77.6, "PW6B95-D3(BJ)": -78.9, "PBE0-D3(BJ)": -78.2, "r²SCAN-D4": -79.9}, {"member": "SnCl2 + AlH(CH3)2 → SnHCl + Al(CH3)2Cl", "ωB97M-V": -25.9, "PW6B95-D3(BJ)": -20.0, "PBE0-D3(BJ)": -22.5, "r²SCAN-D4": -21.8}, {"member": "SnCl4 + AlH(CH3)2 → SnHCl3 + Al(CH3)2Cl", "ωB97M-V": -104.9, "PW6B95-D3(BJ)": -103.0, "PBE0-D3(BJ)": -103.8, "r²SCAN-D4": -105.4}, {"member": "TaCl5 + AlH(CH3)2 → TaHCl4 + Al(CH3)2Cl", "ωB97M-V": -56.1, "PW6B95-D3(BJ)": -48.8, "PBE0-D3(BJ)": -51.2, "r²SCAN-D4": -48.0}, {"member": "Ti(CH3)Cl3 + AlH(CH3)2 → TiH(CH3)Cl2 + Al(CH3)2Cl", "ωB97M-V": 10.3, "PW6B95-D3(BJ)": 20.1, "PBE0-D3(BJ)": 20.8, "r²SCAN-D4": 26.4}, {"member": "TiCl4 + AlH(CH3)2 → TiHCl3 + Al(CH3)2Cl", "ωB97M-V": -12.2, "PW6B95-D3(BJ)": 0.9, "PBE0-D3(BJ)": 2.2, "r²SCAN-D4": 10.4}, {"member": "VCl4 + AlH(CH3)2 → VHCl3 + Al(CH3)2Cl", "ωB97M-V": -52.1, "PW6B95-D3(BJ)": -38.0, "PBE0-D3(BJ)": -37.4, "r²SCAN-D4": -26.9}, {"member": "VOCl3 + AlH(CH3)2 → VH(O)Cl2 + Al(CH3)2Cl", "ωB97M-V": -53.2, "PW6B95-D3(BJ)": -38.5, "PBE0-D3(BJ)": -36.9, "r²SCAN-D4": -25.5}, {"member": "WCl5 + AlH(CH3)2 → WHCl4 + Al(CH3)2Cl", "note": "Its own record has doubts.", "ωB97M-V": -93.5, "PW6B95-D3(BJ)": -84.0, "PBE0-D3(BJ)": -87.1, "r²SCAN-D4": -82.9}, {"member": "WCl6 + AlH(CH3)2 → WHCl5 + Al(CH3)2Cl", "ωB97M-V": -105.3, "PW6B95-D3(BJ)": -85.3, "PBE0-D3(BJ)": -88.3, "r²SCAN-D4": -73.1}, {"member": "WO2Cl2 + AlH(CH3)2 → WH(O)2Cl + Al(CH3)2Cl", "note": "Its own record has doubts.", "ωB97M-V": -50.0, "PW6B95-D3(BJ)": -42.3, "PBE0-D3(BJ)": -42.0, "r²SCAN-D4": -37.9}, {"member": "WOCl4 + AlH(CH3)2 → WH(O)Cl3 + Al(CH3)2Cl", "note": "Its own record has doubts.", "ωB97M-V": -102.0, "PW6B95-D3(BJ)": -92.2, "PBE0-D3(BJ)": -94.3, "r²SCAN-D4": -89.0}, {"member": "YCl3 + AlH(CH3)2 → YHCl2 + Al(CH3)2Cl", "note": "Its own record has doubts.", "ωB97M-V": 55.6, "PW6B95-D3(BJ)": 60.8, "PBE0-D3(BJ)": 59.8, "r²SCAN-D4": 61.0}, {"member": "ZnCl2 + AlH(CH3)2 → ZnHCl + Al(CH3)2Cl", "ωB97M-V": -64.1, "PW6B95-D3(BJ)": -61.2, "PBE0-D3(BJ)": -61.7, "r²SCAN-D4": -67.1}, {"member": "ZrCl4 + AlH(CH3)2 → ZrHCl3 + Al(CH3)2Cl", "ωB97M-V": 22.3, "PW6B95-D3(BJ)": 28.6, "PBE0-D3(BJ)": 28.5, "r²SCAN-D4": 30.6}], "agreement": {"margin": 4.0, "all methods": {"on_each_member's_sign": {"agree": 39, "disagree": 1, "too_close_to_tell": 2}, "on_each_pair's_order": {"agree": 761, "disagree": 28, "too_close_to_tell": 72}}, "PBE0-D3(BJ) against ωB97M-V": {"on_each_member's_sign": {"agree": 40, "disagree": 0, "too_close_to_tell": 2}, "on_each_pair's_order": {"agree": 802, "disagree": 5, "too_close_to_tell": 54}, "mean_difference": 6.0, "mean_absolute_difference_as_percent_of_the_mean_size": 8.4, "mean_absolute_difference_in_changes_between_members_as_percent_of_their_mean_size": 9.5}, "r²SCAN-D4 against ωB97M-V": {"on_each_member's_sign": {"agree": 39, "disagree": 1, "too_close_to_tell": 2}, "on_each_pair's_order": {"agree": 766, "disagree": 28, "too_close_to_tell": 67}, "mean_difference": 9.23, "mean_absolute_difference_as_percent_of_the_mean_size": 14.5, "mean_absolute_difference_in_changes_between_members_as_percent_of_their_mean_size": 18.0}, "PW6B95-D3(BJ) against ωB97M-V": {"on_each_member's_sign": {"agree": 39, "disagree": 0, "too_close_to_tell": 2}, "on_each_pair's_order": {"agree": 757, "disagree": 4, "too_close_to_tell": 59}, "mean_difference": 7.01, "mean_absolute_difference_as_percent_of_the_mean_size": 9.8, "mean_absolute_difference_in_changes_between_members_as_percent_of_their_mean_size": 9.8}}}, {"quantity": "the enthalpy of the fastest path's highest saddle over the free reactants at 298 K, in kJ/mol", "methods_and_checks": ["Single points in def2-TZVPD in PySCF, on ωB97X-D3(BJ) structures (or in a few cases ωB97X-V's) that the learned potential OrbMol-v2 proposed, with harmonic thermal terms. Each is one reaction of free molecules in the gas, which was listed by rule, and the pair may react faster in another way. Against measurements on small molecules, ωB97M-V missed three of our five marks. Its reaction enthalpies are off by 7 kJ/mol on average (8%) in 27 cases with no transition metal, which passed, and by 20 (24%) in 14 with one, which missed. Its 16 rates of abstraction are off threefold on average, which passed. Its 12 other rates are off twentyfold, and their changes between like cases by 106%, which missed. The worst are its only two of transition metals: Ti(NMe2)4 with NH3 is ten million times too slow, for no known reason, and Fe(CO)4 with H2, which changes spin, 20,000 times too fast. Its 20 activation energies are off by 7 kJ/mol (42%), which missed. In that order CCSD(T), which lacks that Ti case, is off by 6%, 16%, elevenfold, eightfold and 21%. Four more cases have no calculated rate. Nearly all the rates are of silanes and germanes, and none is of Mo, W, Ru, Rh or Ir, nor of an exchange between centres, a silylation, an addition to an oxo or a transfer of O."], "members": [{"member": "BCl3 + AlH(CH3)2 → BHCl2 + Al(CH3)2Cl", "note": "Its own record has doubts.", "ωB97M-V": -111.1, "PW6B95-D3(BJ)": -114.0, "PBE0-D3(BJ)": -114.5, "r²SCAN-D4": -115.9}, {"member": "CrO2Cl2 + AlH(CH3)2 → CrH(O)2Cl + Al(CH3)2Cl", "note": "Its own record has doubts.", "ωB97M-V": -17.2, "PW6B95-D3(BJ)": -21.4, "PBE0-D3(BJ)": -20.7, "r²SCAN-D4": -23.6}, {"member": "CuCl + AlH(CH3)2 → CuH + Al(CH3)2Cl", "note": "Its own record has doubts.", "ωB97M-V": -128.2, "PW6B95-D3(BJ)": -135.9, "PBE0-D3(BJ)": -133.6, "r²SCAN-D4": -142.5}, {"member": "MoO2Cl2 + AlH(CH3)2 → MoH(O)2Cl + Al(CH3)2Cl", "note": "Its own record has doubts.", "ωB97M-V": -92.3, "PW6B95-D3(BJ)": -86.4, "PBE0-D3(BJ)": -86.3, "r²SCAN-D4": -78.8}, {"member": "MoOCl4 + AlH(CH3)2 → MoH(O)Cl3 + Al(CH3)2Cl", "note": "Its own record has doubts.", "ωB97M-V": -109.9, "PW6B95-D3(BJ)": -114.1, "PBE0-D3(BJ)": -112.1, "r²SCAN-D4": -108.4}, {"member": "NbCl5 + AlH(CH3)2 → NbHCl4 + Al(CH3)2Cl", "note": "Its own record has doubts.", "ωB97M-V": -119.2, "PW6B95-D3(BJ)": -120.4, "PBE0-D3(BJ)": -118.1, "r²SCAN-D4": -108.5}, {"member": "RhCl(CO)2 + AlH(CH3)2 → RhH(CO)2 + Al(CH3)2Cl", "note": "Its own record has doubts.", "ωB97M-V": -198.0, "PW6B95-D3(BJ)": -197.5, "PBE0-D3(BJ)": -196.0, "r²SCAN-D4": -196.9}, {"member": "SiCl4 + AlH(CH3)2 → SiHCl3 + Al(CH3)2Cl", "note": "Its own record has doubts.", "ωB97M-V": -1.6, "PW6B95-D3(BJ)": -7.3, "PBE0-D3(BJ)": -8.8, "r²SCAN-D4": -4.0}, {"member": "SiHCl3 + AlH(CH3)2 → SiH2Cl2 + Al(CH3)2Cl", "note": "Its own record has doubts.", "ωB97M-V": -0.5, "PW6B95-D3(BJ)": -11.2, "PBE0-D3(BJ)": -13.5, "r²SCAN-D4": -12.5}, {"member": "WCl6 + AlH(CH3)2 → WHCl5 + Al(CH3)2Cl", "ωB97M-V": 11.9, "PW6B95-D3(BJ)": 9.3, "PBE0-D3(BJ)": 11.2, "r²SCAN-D4": 17.2}, {"member": "WO2Cl2 + AlH(CH3)2 → WH(O)2Cl + Al(CH3)2Cl", "note": "Its own record has doubts.", "ωB97M-V": -79.3, "PW6B95-D3(BJ)": -80.8, "PBE0-D3(BJ)": -78.0, "r²SCAN-D4": -71.2}, {"member": "WOCl4 + AlH(CH3)2 → WH(O)Cl3 + Al(CH3)2Cl", "note": "Its own record has doubts.", "ωB97M-V": -95.5, "PW6B95-D3(BJ)": -98.3, "PBE0-D3(BJ)": -97.7, "r²SCAN-D4": -95.5}], "agreement": {"margin": 4.0, "all methods": {"on_each_member's_sign": {"agree": 10, "disagree": 0, "too_close_to_tell": 2}, "on_each_pair's_order": {"agree": 61, "disagree": 1, "too_close_to_tell": 4}}, "PW6B95-D3(BJ) against ωB97M-V": {"on_each_member's_sign": {"agree": 10, "disagree": 0, "too_close_to_tell": 2}, "on_each_pair's_order": {"agree": 63, "disagree": 0, "too_close_to_tell": 3}, "mean_difference": -3.09, "mean_absolute_difference_as_percent_of_the_mean_size": 5.2, "mean_absolute_difference_in_changes_between_members_as_percent_of_their_mean_size": 6.3}, "PBE0-D3(BJ) against ωB97M-V": {"on_each_member's_sign": {"agree": 10, "disagree": 0, "too_close_to_tell": 2}, "on_each_pair's_order": {"agree": 62, "disagree": 0, "too_close_to_tell": 4}, "mean_difference": -2.27, "mean_absolute_difference_as_percent_of_the_mean_size": 5.0, "mean_absolute_difference_in_changes_between_members_as_percent_of_their_mean_size": 7.6}, "r²SCAN-D4 against ωB97M-V": {"on_each_member's_sign": {"agree": 10, "disagree": 0, "too_close_to_tell": 2}, "on_each_pair's_order": {"agree": 61, "disagree": 1, "too_close_to_tell": 4}, "mean_difference": 0.025, "mean_absolute_difference_as_percent_of_the_mean_size": 8.3, "mean_absolute_difference_in_changes_between_members_as_percent_of_their_mean_size": 13.9}}}]}